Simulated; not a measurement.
{"formula": "Zr6VTe2", "space_group": "P-62m", "property": "magnetic ordering temperature, exchange couplings and magnons", "method": {"name": "r²SCAN linear response, with a classical Monte Carlo", "program": "The DFT code and UppASD 6.0.2"}, "notes": ["The spins are turned slightly, with all the electrons free to relax, and the energy is mapped on E = −Σ J e·e over pairs of unit vectors, so a positive J favours parallel spins.", "The Curie–Weiss temperature is much rougher than an ordering temperature, and can have the wrong sign where couplings compete.", "A coupling's neighbours are the number of such pairs that an atom of its first site has, on average.", "The values leave out spin–orbit coupling."], "caution": "Some of these results are doubtful; see the notes after them.", "structure": {"cell": {"a": 7.776, "c": 3.755}, "sites": [["Zr", "3f", 0.4081, 0, 0], ["Zr", "3g", 0.7554, 0, 0.5], ["V", "1a", 0, 0, 0], ["Te", "2d", "1/3", "2/3", 0.5]], "relaxed_in": "r²SCAN", "starting_structure": "a guess, made by putting other elements into another crystal's structure, and relaxing or resizing it with learned potentials"}, "values": {"neel_temperature_K": 289, "mean_field_temperature_K": 394, "curie_weiss_temperature_K": -365, "model_keeps_the_order": true, "magnon_bandwidth_meV": 127, "mean_spins_with_what_they_induce_μB": {"V": 1.64}, "chief_couplings": [{"pair": "V–V", "distance_Å": 3.75, "neighbours": 2, "spins": "opposed", "J_meV": -33.3}, {"pair": "V–V", "distance_Å": 7.51, "neighbours": 2, "spins": "parallel", "J_meV": -6.8}, {"pair": "V–V", "distance_Å": 7.78, "neighbours": 6, "spins": "parallel", "J_meV": 2.4}, {"pair": "V–V", "distance_Å": 8.63, "neighbours": 12, "spins": "opposed", "J_meV": -1.8}]}, "ground_state": {"method": "r²SCAN", "program": "dft", "energy_above_hull_meV_per_atom": 15, "magnetic_order": "antiferromagnetic"}, "notes_on_the_results": {"notes": ["With all its spins parallel, the crystal lies 47 meV per spin above this order in r²SCAN, which is far less than in the model. So its spins don't follow the model, and none of these values can be relied on.", "In this calculation it is a metal.", "All of one atom's couplings add up to: V +102 meV. In such a sum each counts as positive where it favours this order. The model fades them out between 12 and 24 Å, and each sum is of the faded ones, though the chief couplings are given whole. In the model, parallel spins lie 98 meV per spin above this order, with the structure held.", "In the model this order is stable against every small turn, so no spiral, canting or other order lies lower.", "The magnons are from linear spin-wave theory without anisotropy, and long waves travel at 82 km/s. But the long waves depend too much on distant couplings for that to be given as a value. The higher magnons would be broadened by the electrons' spin flips.", "The response is on a k-mesh of 343 points, with a smearing of 0.1 eV.", "A metal's distant couplings converge slowly. In our test on 142 metals of up to 16 atoms, by the force theorem, a k-mesh 1.5 times as fine, with the couplings faded out by 36 Å, changed the mean-field temperature by a median 1%. It changed those stiffnesses and magnon speeds that we would give as values by a median 3%, and one in ten by over 14%, and it reversed the order's stability against small turns in 9 of the metals.", "The remaining notes are on the crystal's structure and ground state.", "Only some starts reach its moments, and DFT often gives such a metal moments that the real one lacks, so this one's may not be real."]}, "run_times": {"this_property": ["r²SCAN single point (18 atoms, 4×4×4 k-mesh, spin-polarised, light settings): 40 s on 4 vCPUs (AMD EPYC).", "r²SCAN single point with exchange couplings (18 atoms, 7×7×7 k-mesh, spin-polarised): 17 min on 16 vCPUs (Intel Xeon).", "UppASD, classical Heisenberg Monte Carlo temperature scan with the model's ground state and spin waves (2 spins and 312 couplings per cell, supercells of some thousands of spins): 3.0 min on 2 vCPUs (AMD EPYC).", "Together these used 4.7 vCPU-hours."]}}